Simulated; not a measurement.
{"material": "Pm-3m ScRh₃(110) on R3c BiFeO₃(11-20)", "family": "metals on semiconductors and insulators", "design": {"substrate": "BiFeO3", "film": "ScRh3", "fit": 1}, "method": "One abrupt interface between two stoichiometric slabs in vacuum, at 0 K, with the film strained to the substrate. Indices are on the axes of each space group's standard setting. Each crystal was relaxed beforehand in r²SCAN+rVV10 in VASP. The learned potential PET-MAD ranked its faces and endings, and with D3 chose the arrangement, and but for magnetic metals and some other magnets set the film's thinning and inner displacements and each slab's far face, which DFT holds as they are. r²SCAN+rVV10 in our DFT code (PAW, 480 eV, dipole correction) relaxed up to 6 Å on each side of the interface, and the same atoms of each slab alone, for up to three pairs of endings. The values are those of the pair with the highest work of separation less the cost of its two cuts, which is the potential's less what the bare slabs gain in DFT. Band edges are those of the unstrained bulk crystals in HSE06, plus any spin–orbit shift from r²SCAN in VASP, lined up by the atoms' potentials in each slab's middle, and followed to the interface along any field there.", "check_against_measurements": {"summary": "The barriers were compared with published measurements on 249 pairs, whatever face was measured and with a pair's two barriers related by its measured gap, and were 0.45 eV off for electrons and 0.53 for holes (root mean square), with the largest misses on wide gaps. Their differences between two substrates under one metal beat predicting none, though for electrons only narrowly without the gaps of over 5 eV, but those between two metals on one substrate didn't: they were 0.44 eV off against 0.38, though 70% of those measured at 0.2 eV or more had the right sign. The works were compared with those of 62 pairs, mostly from liquid drops on ceramics or glass and then raised by 28% (the median by which the solid metals' calculated surface energies exceed their liquids' measured surface tensions), and were 0.76 J/m² too high on average, most of all on nitrides, SiC and diamond, and their differences were worse than predicting none (1.04 against 0.54 J/m²). The dipole is unchecked. Where two metals' barriers were calculated to differ by 0.65 eV or more, the measured difference was typically a third of that, so a ranking of metals is the calculation's, and may not hold in real contacts. The 25 electron barriers that were calculated at 0.6 eV or less, with 1.5 eV or more for holes, were 0.5 eV too low on average. About a fifth of the library was added after this comparison: most of its magnets, ordered alloys and semimetals, every crystal of over 24 atoms, and those with Pr, Nd or a noble gas. Eleven electron barriers with those metals, seven of them Cr's, were then 0.77 eV off, or 0.43 without Cr on BN, which was 2.2 eV too low. Three more were stopped unfinished.", "properties": {"electron barrier": {"bar": "missed, with an error in a change of substrate of 0.63 eV, against a bar of 0.40 and 1.31 for predicting no change", "least_change_taken_as_resolved": "0.65 eV"}, "hole barrier": {"bar": "missed, with an error in a change of substrate of 0.80 eV, against a bar of 0.40 and 1.71 for predicting no change", "least_change_taken_as_resolved": "0.8 eV"}}, "failed": {"a barrier's change between two metals on one substrate": "an error of 0.44 eV, against a bar of 0.40 and 0.38 for predicting no change", "work of separation": "an error in a change of 1.04 J/m², against a bar of 0.45 and 0.54 for predicting no change"}}, "known_limit": "Against measurements of liquid metals on crystals with a gap, this method's works of separation did worse than predicting no change. They are those of ideal, clean faces, and can be many times the measured ones, above all on diamond, SiC and nitrides. Our DFT code often warns that a k-mesh, which is shifted off Γ, lacks the crystal's symmetry. For 107 bulk crystals with that warning, the HSE06 gaps were within 0.1 eV of VASP's. Its effect on the slabs is untested.", "warnings": ["HSE06 can miss a magnet's gap by over 1 eV. It makes those of iron(III)'s and chromium(III)'s oxides too wide, and those of manganese(II)'s compounds too narrow.", "Nothing tests how far the two crystals would react in time, or whether this interface could be grown. Other faces, endings or oxygen contents can give very different values."], "caution": "Some of these results are doubtful; see the notes after them.", "substrate": {"formula": "BiFeO3", "space_group": "R3c", "lattice_lengths_A": [5.558, 5.558, 13.717], "face": "(11-20)", "cells_in_the_ending": 1, "outer_planes_before_relaxing": "O, O at 0.4 Å, O at 1.1 Å, Bi₂Fe₂ at 1.5 Å (the cut goes through a plane of O₃, and leaves it partly filled, with O)", "on_the_relaxed_bare_face": "each element's outermost atom lies at a depth of 0.0 Å for O, 0.9 Å for Bi and 1.2 Å for Fe", "space_group_note": "The group is that without the spins. The cell was relaxed in a magnetic order of lower symmetry.", "hse06_gap_eV": 3.38, "r2scan_rvv10_gap_without_spin_orbit_coupling_eV": 1.89, "spin_orbit_coupling_included": false, "bare_ionisation_energy_eV": 7.27, "bare_electron_affinity_eV": 3.89}, "film": {"formula": "ScRh3", "space_group": "Pm-3m", "lattice_lengths_A": [3.891, 3.891, 3.891], "face": "(110)", "cells_in_the_ending": 1, "outer_planes_before_relaxing": "ScRh, Rh₂ at 1.4 Å, ScRh at 2.8 Å", "on_the_relaxed_bare_face": "each element's outermost atom lies at a depth of 0.0 Å for Sc and 0.0 Å for Rh", "note": "The lattice lengths are the unstrained crystal's, and the bare levels the strained film's.", "bare_work_function_eV": 3.83}, "fit": "2 cells of ScRh₃(110) on 1 of BiFeO₃(11-20), with [1-10] along [1-10-1], in 44.0 Å² and 110 atoms; the film is strained by +1.8% and +1.0% in the plane and −0.8% along its normal", "values": {"electron_barrier_eV": 1.35, "hole_barrier_eV": 2.03, "work_of_separation_J_per_m2": 3.26, "shortest_distance_across_A": 2.02, "interface_dipole_eV": -1.42}, "standard_errors": {}, "definitions": {"electron_barrier_eV": "The substrate's conduction edge less the Fermi level.", "hole_barrier_eV": "The Fermi level less the substrate's valence edge.", "work_of_separation_J_per_m2": "The energy to part the interface into two relaxed slabs, with the film still strained.", "shortest_distance_across_A": "The shortest distance between an atom of the substrate and one of the film.", "interface_dipole_eV": "How far joining raises the film's levels against the substrate's, from where a common vacuum level puts them."}, "search": ["the learned potential PET-MAD, with D3's dispersion, relaxed 48 placings of 6 pairs of endings, and has a work of separation of 3.23 J/m² for this one", "BiFeO₃ ends, before relaxing and in one cell of its face, in O, O at 0.4 Å, O at 1.1 Å, Bi₂Fe₂ at 1.5 Å (the cut goes through a plane of O₃, and leaves it partly filled, with O)", "ScRh₃ ends, before relaxing and in one cell of its face, in ScRh, Rh₂ at 1.4 Å, ScRh at 2.8 Å", "the potential has no spin, and was given Ga in place of Fe"], "other_endings": ["in the same DFT with BiFeO₃ ending in O₂, O at 0.9 Å, Bi₂Fe₂ at 1.3 Å, O at 1.7 Å (the cut goes through a plane of O₃, and leaves it partly filled, with O₂), which ranks 0.22 J/m² behind: electron barrier 1.38 eV, hole barrier 2.00 eV, dipole −0.30 eV and work of separation 2.97 J/m², with a bare ionisation energy of 6.12 eV for BiFeO₃ and Sc–O nearest across (its joined cell's furthest atom, of O, moved 2.54 Å; less sure, for a rearranged joined cell, a rearranged bare slab and the start of a reaction or of mixing)", "in the same DFT with BiFeO₃ ending in O, O at 0.4 Å, O at 1.3 Å, Bi₂Fe₂ at 1.7 Å (the cut goes through a plane of O₂, and leaves it partly filled, with O), which ranks 0.60 J/m² behind: electron barrier 1.33 eV, hole barrier 2.05 eV, dipole −1.38 eV and work of separation 2.63 J/m², with a bare ionisation energy of 7.26 eV for BiFeO₃ and Sc–O nearest across (its joined cell's furthest atom, of Bi, moved 1.52 Å; less sure, for a rearranged joined cell and the start of a reaction or of mixing)"], "bonding": "shortest distance across 2.02 Å (Sc–O, the film's atom first); contacts within 1.17 times their covalent radii and 0.7 Å of both atoms' shortest: Sc–O 13.6 per nm² at 2.02–2.14 Å, Rh–O 6.8 per nm² at 2.19–2.41 Å, Rh–Bi 13.6 per nm² at 2.69–2.89 Å", "magnetism": ["bulk BiFeO₃ is antiferromagnetic, with 4.0 µB on Fe, which came lowest from 6 collinear starts in VASP's r²SCAN before it was relaxed, by 89 meV for each magnetic atom; longer and non-collinear orders weren't tried, and the real crystal's may differ", "in our DFT code's spheres, which differ from VASP's, its magnetic atoms nearest the interface have 3.6 µB on Fe, against 3.5 to 3.6 µB on Fe at the bare face; inside the slab they have 3.7 µB on Fe", "BiFeO₃'s cells are counted as magnetic ones, and its slab's moments needn't cancel", "BiFeO₃'s edges leave out spin–orbit coupling", "with spins started as in the bulk, the joined cell has −0.7 µB, and its parts 0.0"], "moments_of_the_structures_atoms_bohr_magnetons": [-0.18, 0.09, -0.06, 0.0, -0.0, 3.61, -3.5, 0.11, -0.01, 0.07, 0.03, -0.06, -0.07, -0.0, 0.0, 3.69, -3.69, 0.06, 0.05, 0.06, -0.08, -0.06, -0.06, -0.0, 0.0, 3.73, -3.74, 0.07, 0.07, 0.07, -0.06, -0.06, -0.06, -0.0, 0.0, 3.74, -3.74, 0.06, 0.07, 0.06, -0.07, -0.06, -0.06, -0.0, 0.0, 3.73, -3.74, 0.06, 0.06, 0.1, -0.04, -0.08, -0.04, -0.0, 0.0, 3.66, -3.62, 0.07, 0.1, -0.01, -0.1, 0.02, -0.03, -0.0, 0.0, 3.55, -3.55, 0.02, -0.09, 0.05, -0.1, -0.1, 0.01, -0.07, 0.0, 0.01, 0.0, -0.0, 0.0, 0.01, 0.0, 0.0, 0.02, 0.02, 0.0, -0.02, 0.03, -0.01, 0.0, -0.03, -0.17, -0.16, 0.01, -0.08, -0.04, -0.04, 0.0, -0.0, -0.01, -0.01, 0.0, 0.0, -0.01, -0.01, 0.0, -0.0, -0.05, -0.03, -0.0, 0.0], "structure": {"cell_A": [[5.586, 0.0, 0.0], [0.056, 7.88, 0.0], [0.0, 0.0, 46.08]], "symbols": "O O O Bi Bi Fe Fe O O O O O O Bi Bi Fe Fe O O O O O O Bi Bi Fe Fe O O O O O O Bi Bi Fe Fe O O O O O O Bi Bi Fe Fe O O O O O O Bi Bi Fe Fe O O O O O O Bi Bi Fe Fe O O O Rh Rh Sc Rh Rh Rh Sc Rh Rh Rh Sc Rh Rh Rh Sc Rh Rh Rh Sc Rh Rh Rh Sc Rh Rh Rh Sc Rh Rh Rh Sc Rh Rh Rh Sc Rh Rh Rh Sc Rh", "substrate_atoms": 70, "positions_from_the_learned_potential_A": [[1.24, 6.65, 6.67], [1.95, 2.04, 7.03], [0.56, 4.12, 7.67], [2.81, 3.88, 7.93], [2.51, 0.03, 7.67], [0.45, 2.3, 8.29], [0.47, 5.92, 8.16], [0.59, 0.46, 8.6], [2.13, 5.9, 9.17], [4.46, 2.7, 9.27], [1.82, 2.82, 9.59], [4.9, 6.09, 9.61], [3.37, 0.31, 10.43], [0.01, 0.08, 10.81], [5.61, 4.1, 10.89], [3.13, 6.19, 10.76], [3.16, 2.2, 10.79], [3.43, 4.31, 11.21], [4.88, 2.17, 11.92], [1.76, 6.55, 12.08], [4.55, 6.59, 12.28], [2.11, 2.11, 12.43], [0.61, 4.24, 13.17], [2.86, 3.97, 13.55], [2.83, 0.03, 13.55], [0.33, 2.19, 13.55], [0.36, 6.13, 13.55], [0.58, 0.3, 13.93], [2.14, 6.05, 14.67], [4.52, 2.65, 14.82], [1.73, 2.65, 15.06], [4.93, 6.05, 15.2], [3.37, 0.3, 15.94], [0.04, 0.03, 16.33], [0.07, 3.97, 16.33], [3.15, 6.13, 16.33], [3.13, 2.19, 16.33], [3.4, 4.24, 16.71], [4.9, 2.11, 17.45], [1.76, 6.59, 17.6], [4.55, 6.59, 17.84], [2.11, 2.11, 17.98], [0.61, 4.24, 18.72], [2.86, 3.97, 19.11], [2.83, 0.03, 19.11], [0.33, 2.19, 19.11], [0.36, 6.13, 19.11], [0.58, 0.3, 19.49], [2.14, 6.05, 20.23], [4.58, 2.6, 20.37], [1.71, 2.63, 20.6], [4.9, 6.04, 20.69], [3.33, 0.36, 21.53], [5.51, 0.11, 21.79], [5.55, 3.99, 21.75], [3.09, 6.03, 21.89], [3.03, 2.26, 21.99], [3.39, 4.18, 22.07], [4.83, 2.13, 23.01], [1.74, 6.43, 23.2], [4.46, 6.54, 23.23], [2.04, 1.93, 23.57], [0.47, 4.24, 24.72], [2.97, 2.88, 26.57], [2.83, 7.86, 24.57], [0.42, 2.32, 24.44], [0.25, 6.07, 24.37], [0.56, 0.16, 24.87], [5.06, 6.17, 26.15], [0.03, 2.28, 26.3], [4.27, 6.24, 39.41], [1.58, 6.24, 39.41], [0.12, 4.27, 38.2], [2.91, 4.27, 38.24], [1.51, 6.24, 36.82], [4.34, 6.24, 36.82], [2.91, 4.27, 35.48], [0.12, 4.27, 35.46], [4.32, 6.24, 34.11], [1.53, 6.24, 34.11], [0.11, 4.27, 32.74], [2.91, 4.27, 32.74], [1.54, 6.21, 31.38], [4.3, 6.21, 31.39], [2.91, 4.26, 29.91], [0.12, 4.27, 29.92], [4.38, 6.3, 28.77], [1.48, 6.25, 28.68], [0.17, 4.37, 26.84], [3.01, 5.58, 26.75], [4.24, 2.3, 39.41], [1.55, 2.3, 39.41], [0.09, 0.33, 38.2], [2.88, 0.33, 38.24], [1.48, 2.3, 36.82], [4.31, 2.3, 36.82], [2.88, 0.33, 35.48], [0.09, 0.33, 35.46], [4.29, 2.3, 34.11], [1.5, 2.3, 34.11], [0.09, 0.33, 32.74], [2.88, 0.33, 32.74], [1.51, 2.33, 31.39], [4.28, 2.33, 31.4], [2.87, 0.34, 30.11], [0.1, 0.29, 30.02], [4.4, 2.24, 28.77], [1.42, 2.25, 28.74], [0.07, 0.21, 26.87], [2.86, 0.28, 27.45]], "relaxed_positions_A": [[1.24, 6.65, 6.67], [1.95, 2.04, 7.03], [0.56, 4.12, 7.67], [2.81, 3.88, 7.93], [2.51, 0.03, 7.67], [0.45, 2.3, 8.29], [0.47, 5.92, 8.16], [0.59, 0.46, 8.6], [2.13, 5.9, 9.17], [4.46, 2.7, 9.27], [1.82, 2.82, 9.59], [4.9, 6.09, 9.61], [3.37, 0.31, 10.43], [0.01, 0.08, 10.81], [5.61, 4.1, 10.89], [3.13, 6.19, 10.76], [3.16, 2.2, 10.79], [3.43, 4.31, 11.21], [4.88, 2.17, 11.92], [1.76, 6.55, 12.08], [4.55, 6.59, 12.28], [2.11, 2.11, 12.43], [0.61, 4.24, 13.17], [2.86, 3.97, 13.55], [2.83, 0.03, 13.55], [0.33, 2.19, 13.55], [0.36, 6.13, 13.55], [0.58, 0.3, 13.93], [2.14, 6.05, 14.67], [4.52, 2.65, 14.82], [1.73, 2.65, 15.06], [4.93, 6.05, 15.2], [3.37, 0.3, 15.94], [0.04, 0.03, 16.33], [0.07, 3.97, 16.33], [3.15, 6.13, 16.33], [3.13, 2.19, 16.33], [3.4, 4.24, 16.71], [4.9, 2.11, 17.45], [1.76, 6.59, 17.6], [4.55, 6.59, 17.84], [2.11, 2.11, 17.98], [0.61, 4.24, 18.72], [2.86, 3.97, 19.11], [2.83, 0.03, 19.11], [0.33, 2.19, 19.11], [0.36, 6.13, 19.11], [0.58, 0.3, 19.49], [2.14, 6.05, 20.23], [4.57, 2.65, 20.4], [1.72, 2.68, 20.61], [4.92, 6.02, 20.75], [3.36, 0.34, 21.49], [5.5, 0.12, 21.83], [5.56, 3.99, 21.81], [3.1, 6.07, 21.91], [3.02, 2.28, 22.04], [3.4, 4.23, 22.16], [4.81, 2.09, 23.06], [1.73, 6.47, 23.22], [4.5, 6.6, 23.32], [1.97, 2.01, 23.53], [0.36, 4.2, 24.8], [3.0, 3.03, 26.56], [2.87, 7.78, 24.7], [0.42, 2.28, 24.52], [0.31, 6.07, 24.46], [0.57, 0.3, 24.98], [5.02, 6.24, 26.21], [0.16, 2.35, 26.67], [4.32, 6.34, 39.39], [1.63, 6.35, 39.39], [0.17, 4.38, 38.19], [2.96, 4.37, 38.22], [1.56, 6.35, 36.8], [4.39, 6.35, 36.8], [2.96, 4.38, 35.46], [0.17, 4.38, 35.44], [4.37, 6.35, 34.09], [1.58, 6.35, 34.09], [0.17, 4.38, 32.73], [2.96, 4.38, 32.73], [1.61, 6.31, 31.39], [4.32, 6.31, 31.38], [2.95, 4.35, 29.87], [0.17, 4.39, 29.92], [4.39, 6.38, 28.77], [1.52, 6.37, 28.74], [0.22, 4.48, 26.88], [2.96, 5.71, 26.71], [4.29, 2.4, 39.39], [1.6, 2.41, 39.39], [0.14, 0.44, 38.19], [2.93, 0.43, 38.22], [1.53, 2.41, 36.8], [4.36, 2.41, 36.8], [2.93, 0.44, 35.46], [0.14, 0.44, 35.44], [4.34, 2.41, 34.09], [1.55, 2.41, 34.09], [0.14, 0.44, 32.73], [2.93, 0.44, 32.73], [1.57, 2.45, 31.35], [4.31, 2.44, 31.36], [2.92, 0.48, 30.1], [0.13, 0.39, 30.02], [4.47, 2.36, 28.72], [1.44, 2.35, 28.7], [0.1, 0.24, 26.95], [2.91, 0.4, 27.48]], "largest_force_eV_per_A": 0.068}, "notes_on_the_results": {"warnings": ["BiFeO₃'s bare levels, and so the dipole, are those of its partly filled plane, and may be far from a real surface's. So may the line-up, where the crystals hardly bond.", "The joined cell has rearranged, moving an atom of O in BiFeO₃ by 2.7 Å and an atom of Rh in ScRh₃ by 1.4 Å, and another search could end elsewhere.", "The crystals have begun to react or mix, and the values include that. These atoms have lost at least half of their shortest bonds to their own crystal, and are bonded to the other: 1 Bi of BiFeO₃ (from O to Rh) and 2 O of BiFeO₃ (from Bi to Sc).", "Alone, the slab of BiFeO₃ has rearranged, moving an atom of O by 2.7 Å. Its bare levels are that slab's, and the work is measured against it."]}, "run_times": ["structure search with the learned potential PET-MAD and D3 (110 atoms): 655 s on 16 vCPUs (AMD EPYC).", "r²SCAN+rVV10 potentials and edges of a bulk crystal in our DFT code (10 atoms): 40 s on 16 vCPUs (AMD EPYC).", "HSE06 band edges of a bulk crystal in our DFT code (10 atoms): 28 s on 16 vCPUs (AMD EPYC).", "r²SCAN+rVV10 relaxation of a slab in our DFT code, 7 runs (40 to 110 atoms): 42 to 3,526 s each on 16 vCPUs (AMD EPYC, Intel Xeon).", "r²SCAN+rVV10 single point of a slab in our DFT code, 3 runs (110 atoms): 570 to 930 s each on 60 vCPUs (Intel Xeon).", "r²SCAN+rVV10 single point of a slab in our DFT code, 4 runs (40 to 70 atoms): 56 to 174 s each on 16 vCPUs (AMD EPYC, Intel Xeon)."]}